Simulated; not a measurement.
{"material": "P2₁3 CoSi(110) on I4₁/a NbO₂(100)", "family": "metals on semiconductors and insulators", "design": {"substrate": "NbO2", "film": "CoSi", "fit": 1}, "method": "One abrupt interface between two stoichiometric slabs in vacuum, at 0 K, with the film strained to the substrate. Indices are on the axes of each space group's standard setting. Each crystal was relaxed beforehand in r²SCAN+rVV10 in VASP. The learned potential PET-MAD ranked its faces and endings, and with D3 chose the arrangement, and but for magnetic metals and some other magnets set the film's thinning and inner displacements and each slab's far face, which DFT holds as they are. r²SCAN+rVV10 in our DFT code (PAW, 480 eV, dipole correction) relaxed up to 6 Å on each side of the interface, and the same atoms of each slab alone, for up to three pairs of endings. The values are those of the pair with the highest work of separation less the cost of its two cuts, which is the potential's less what the bare slabs gain in DFT. Band edges are those of the unstrained bulk crystals in HSE06, plus any spin–orbit shift from r²SCAN in VASP, lined up by the atoms' potentials in each slab's middle, and followed to the interface along any field there.", "check_against_measurements": {"summary": "The barriers were compared with published measurements on 249 pairs, whatever face was measured and with a pair's two barriers related by its measured gap, and were 0.45 eV off for electrons and 0.53 for holes (root mean square), with the largest misses on wide gaps. Their differences between two substrates under one metal beat predicting none, though for electrons only narrowly without the gaps of over 5 eV, but those between two metals on one substrate didn't: they were 0.44 eV off against 0.38, though 70% of those measured at 0.2 eV or more had the right sign. The works were compared with those of 62 pairs, mostly from liquid drops on ceramics or glass and then raised by 28% (the median by which the solid metals' calculated surface energies exceed their liquids' measured surface tensions), and were 0.76 J/m² too high on average, most of all on nitrides, SiC and diamond, and their differences were worse than predicting none (1.04 against 0.54 J/m²). The dipole is unchecked. Where two metals' barriers were calculated to differ by 0.65 eV or more, the measured difference was typically a third of that, so a ranking of metals is the calculation's, and may not hold in real contacts. The 25 electron barriers that were calculated at 0.6 eV or less, with 1.5 eV or more for holes, were 0.5 eV too low on average. About a fifth of the library was added after this comparison: most of its magnets, ordered alloys and semimetals, every crystal of over 24 atoms, and those with Pr, Nd or a noble gas. Eleven electron barriers with those metals, seven of them Cr's, were then 0.77 eV off, or 0.43 without Cr on BN, which was 2.2 eV too low. Three more were stopped unfinished.", "properties": {"electron barrier": {"bar": "missed, with an error in a change of substrate of 0.63 eV, against a bar of 0.40 and 1.31 for predicting no change", "least_change_taken_as_resolved": "0.65 eV"}, "hole barrier": {"bar": "missed, with an error in a change of substrate of 0.80 eV, against a bar of 0.40 and 1.71 for predicting no change", "least_change_taken_as_resolved": "0.8 eV"}}, "failed": {"a barrier's change between two metals on one substrate": "an error of 0.44 eV, against a bar of 0.40 and 0.38 for predicting no change", "work of separation": "an error in a change of 1.04 J/m², against a bar of 0.45 and 0.54 for predicting no change"}}, "known_limit": "Against measurements of liquid metals on crystals with a gap, this method's works of separation did worse than predicting no change. They are those of ideal, clean faces, and can be many times the measured ones, above all on diamond, SiC and nitrides. Our DFT code often warns that a k-mesh, which is shifted off Γ, lacks the crystal's symmetry. For 107 bulk crystals with that warning, the HSE06 gaps were within 0.1 eV of VASP's. Its effect on the slabs is untested.", "warnings": ["Only those faces of NbO₂ that have small cells were tried, so it may have one of lower energy.", "Nothing tests how far the two crystals would react in time, or whether this interface could be grown. Other faces, endings or oxygen contents can give very different values."], "caution": "Some of these results are doubtful; see the notes after them.", "substrate": {"formula": "NbO2", "space_group": "I4_1/a", "lattice_lengths_A": [13.685, 13.685, 5.986], "face": "(100)", "cells_in_the_ending": 1, "outer_planes_before_relaxing": "O₄, Nb₈O₈ at 1.5 Å, O₄ at 3.0 Å", "on_the_relaxed_bare_face": "each element's outermost atom lies at a depth of 0.0 Å for O and 1.1 Å for Nb", "hse06_gap_eV": 1.52, "r2scan_rvv10_gap_without_spin_orbit_coupling_eV": 0.72, "spin_orbit_coupling_included": true, "bare_ionisation_energy_eV": 4.88, "bare_electron_affinity_eV": 3.36}, "film": {"formula": "CoSi", "space_group": "P2_13", "lattice_lengths_A": [4.376, 4.376, 4.376], "face": "(110)", "cells_in_the_ending": 1, "outer_planes_before_relaxing": "Si, CoSi at 0.6 Å, Co₂ at 1.4 Å, CoSi at 2.1 Å", "on_the_relaxed_bare_face": "each element's outermost atom lies at a depth of 0.0 Å for Si and 0.6 Å for Co", "note": "The lattice lengths are the unstrained crystal's, and the bare levels the strained film's.", "bare_work_function_eV": 5.1}, "fit": "3 cells of CoSi(110) on 1 of NbO₂(100), with [1-10] along [001], in 81.9 Å² and 288 atoms; the film is strained by +4.2% and −3.3% in the plane and −0.1% along its normal", "values": {"electron_barrier_eV": 0.42, "hole_barrier_eV": 1.1, "work_of_separation_J_per_m2": 1.34, "shortest_distance_across_A": 1.67, "interface_dipole_eV": 1.32}, "standard_errors": {"work_of_separation_J_per_m2": 0.02, "electron_barrier_eV": 0.04, "hole_barrier_eV": 0.04, "interface_dipole_eV": 0.05}, "definitions": {"electron_barrier_eV": "The substrate's conduction edge less the Fermi level.", "hole_barrier_eV": "The Fermi level less the substrate's valence edge.", "work_of_separation_J_per_m2": "The energy to part the interface into two relaxed slabs, with the film still strained.", "shortest_distance_across_A": "The shortest distance between an atom of the substrate and one of the film.", "interface_dipole_eV": "How far joining raises the film's levels against the substrate's, from where a common vacuum level puts them.", "standard_errors": "Rough allowances for tied endings, a field in a slab, charge in r²SCAN's bands or a semimetal's gap on the k-mesh. They aren't statistical, and leave out the method's own error."}, "search": ["the learned potential PET-MAD, with D3's dispersion, relaxed 32 placings of 2 pairs of endings, and has a work of separation of 1.38 J/m² for this one", "NbO₂ ends, before relaxing and in one cell of its face, in O₄, Nb₈O₈ at 1.5 Å, O₄ at 3.0 Å", "CoSi ends, before relaxing and in one cell of its face, in Si, CoSi at 0.6 Å, Co₂ at 1.4 Å, CoSi at 2.1 Å", "CoSi is chiral, and the search may have laid it in either hand"], "other_endings": ["in the same DFT with NbO₂ ending in another arrangement of the same planes, which ranks 0.05 J/m² behind: electron barrier 0.50 eV, hole barrier 1.02 eV, dipole +1.23 eV and work of separation 1.31 J/m², with a bare ionisation energy of 4.89 eV for NbO₂ and Si–O nearest across (its joined cell's furthest atom, of O, moved 0.31 Å; less sure, for a field in a slab and states deep in a bare slab's gap)", "another pair of endings ties with the first, in this ranking or in the potential's alone, so its values could have come first"], "bonding": "shortest distance across 1.67 Å (Si–O, the film's atom first); contacts within 1.17 times their covalent radii and 0.7 Å of both atoms' shortest: Si–O 3.7 per nm² at 1.67–1.70 Å, Co–O 1.2 per nm² at 2.02 Å, Co–Nb 1.2 per nm² at 2.56 Å, Si–Nb 1.2 per nm² at 2.63 Å", "structure": {"cell_A": [[5.986, 0.0, 0.0], [0.0, 13.685, 0.0], [0.0, 0.0, 53.76]], "symbols": "O O O O Nb Nb O O O O Nb Nb O O Nb Nb O O Nb Nb O O O O O O O O Nb Nb O O Nb Nb O O Nb Nb O O O O Nb Nb O O O O O O O O Nb Nb O O O O Nb Nb O O Nb Nb O O Nb Nb O O O O O O O O Nb Nb Nb Nb O O O O Nb Nb O O O O Nb Nb O O O O O O O O Nb Nb O O O O Nb Nb O O Nb Nb O O Nb Nb O O O O O O O O Nb Nb O O Nb Nb O O Nb Nb O O O O Nb Nb O O O O O O O O Nb Nb O O O O Nb Nb O O Nb Nb O O Nb Nb O O O O O O O O Nb Nb O O Nb Nb O O Nb Nb O O O O Nb Nb O O O O Si Co Si Co Co Co Si Si Si Co Si Co Co Co Si Si Si Co Si Co Co Co Si Si Si Co Si Co Co Co Si Si Si Co Si Co Co Co Si Si Si Co Si Co Co Co Si Si Si Co Si Co Co Co Si Si Si Co Si Co Co Co Si Si Si Co Si Co Co Co Si Si Si Co Si Co Co Co Si Si Si Co Si Co Co Co Si Si Si Co Si Co Co Co Si Si", "substrate_atoms": 192, "positions_from_the_learned_potential_A": [[5.23, 12.0, 7.08], [5.25, 5.16, 7.08], [2.25, 12.0, 7.12], [2.23, 5.16, 7.12], [2.05, 1.74, 8.58], [2.44, 8.58, 8.58], [3.79, 7.15, 8.14], [0.7, 0.31, 8.14], [0.7, 3.18, 8.17], [3.79, 10.02, 8.18], [0.72, 11.84, 8.24], [3.76, 5.0, 8.24], [3.76, 3.04, 8.27], [0.72, 9.89, 8.28], [3.75, 12.17, 8.3], [0.73, 5.33, 8.3], [0.7, 7.28, 8.24], [3.78, 0.44, 8.24], [5.09, 8.58, 8.76], [5.39, 1.74, 8.75], [2.24, 12.02, 9.72], [2.25, 5.17, 9.72], [5.24, 11.98, 9.7], [5.23, 5.14, 9.7], [2.51, 1.6, 10.38], [1.98, 8.46, 10.37], [5.17, 1.68, 10.56], [5.3, 8.52, 10.57], [2.45, 5.07, 11.76], [2.04, 11.92, 11.76], [0.72, 6.39, 11.8], [3.77, 13.23, 11.8], [3.63, 1.47, 11.98], [0.86, 8.32, 11.98], [3.72, 10.56, 11.75], [0.76, 3.72, 11.75], [0.95, 1.76, 11.79], [3.54, 8.6, 11.79], [0.71, 10.39, 11.79], [3.78, 3.54, 11.79], [3.84, 6.62, 11.8], [0.64, 13.47, 11.8], [5.36, 11.9, 11.98], [5.11, 5.06, 11.98], [5.22, 1.72, 13.2], [5.25, 8.56, 13.2], [2.31, 1.71, 13.39], [2.18, 8.55, 13.39], [2.18, 5.14, 13.73], [2.31, 11.98, 13.73], [5.25, 5.13, 13.92], [5.22, 11.97, 13.92], [5.08, 8.56, 15.12], [5.39, 1.72, 15.12], [0.68, 0.17, 15.27], [3.81, 7.01, 15.27], [3.79, 10.09, 15.27], [0.7, 3.25, 15.27], [3.56, 5.0, 15.27], [0.93, 11.84, 15.27], [0.74, 9.93, 15.28], [3.75, 3.09, 15.28], [0.9, 5.28, 15.28], [3.59, 12.12, 15.28], [3.76, 0.36, 15.28], [0.73, 7.2, 15.28], [2.07, 1.71, 15.4], [2.42, 8.55, 15.4], [5.25, 5.13, 16.65], [5.23, 11.97, 16.65], [2.19, 5.13, 16.81], [2.3, 11.98, 16.81], [5.29, 8.55, 17.16], [5.19, 1.71, 17.16], [2.24, 8.56, 17.31], [2.25, 1.71, 17.31], [5.42, 11.97, 18.56], [5.06, 5.13, 18.56], [0.59, 8.4, 18.69], [3.89, 1.56, 18.69], [3.73, 13.33, 18.69], [0.76, 6.49, 18.69], [0.76, 3.75, 18.69], [3.73, 10.6, 18.69], [3.92, 8.68, 18.69], [0.57, 1.84, 18.69], [3.69, 3.6, 18.69], [0.8, 10.44, 18.69], [0.81, 13.52, 18.7], [3.68, 6.67, 18.7], [2.4, 5.13, 18.84], [2.09, 11.97, 18.84], [2.23, 8.56, 20.05], [2.26, 1.72, 20.05], [5.3, 8.55, 20.24], [5.17, 1.71, 20.24], [5.17, 11.98, 20.57], [5.3, 5.14, 20.57], [2.26, 11.97, 20.76], [2.23, 5.13, 20.76], [2.09, 1.72, 21.97], [2.4, 8.56, 21.97], [3.68, 7.01, 22.11], [0.81, 0.17, 22.11], [0.8, 3.25, 22.11], [3.69, 10.09, 22.11], [0.57, 11.84, 22.12], [3.92, 5.0, 22.12], [3.73, 3.09, 22.12], [0.76, 9.93, 22.12], [3.89, 12.12, 22.12], [0.59, 5.28, 22.12], [0.76, 7.2, 22.12], [3.73, 0.36, 22.12], [5.06, 8.55, 22.25], [5.42, 1.71, 22.25], [2.25, 11.97, 23.49], [2.24, 5.13, 23.49], [5.19, 11.98, 23.65], [5.29, 5.13, 23.65], [2.3, 1.71, 24.0], [2.19, 8.55, 24.0], [5.23, 1.71, 24.16], [5.25, 8.56, 24.16], [2.42, 5.13, 25.4], [2.07, 11.97, 25.4], [0.73, 6.49, 25.53], [3.76, 13.33, 25.53], [3.59, 1.56, 25.53], [0.9, 8.4, 25.53], [3.75, 10.6, 25.53], [0.74, 3.75, 25.53], [0.93, 1.84, 25.54], [3.56, 8.68, 25.54], [0.7, 10.44, 25.54], [3.79, 3.6, 25.54], [3.81, 6.67, 25.54], [0.68, 13.52, 25.54], [5.39, 11.97, 25.68], [5.08, 5.13, 25.68], [5.22, 1.72, 26.89], [5.25, 8.56, 26.89], [2.31, 1.71, 27.08], [2.18, 8.55, 27.08], [2.18, 5.14, 27.42], [2.31, 11.98, 27.42], [5.25, 5.13, 27.6], [5.22, 11.97, 27.6], [5.07, 8.57, 28.79], [5.39, 1.73, 28.81], [0.7, 0.19, 28.92], [3.79, 7.01, 28.92], [3.78, 10.11, 28.96], [0.68, 3.26, 28.96], [3.54, 5.01, 28.99], [0.92, 11.85, 28.95], [0.74, 9.94, 28.91], [3.75, 3.1, 28.95], [0.91, 5.28, 28.99], [3.6, 12.14, 28.96], [3.76, 0.37, 28.97], [0.73, 7.19, 28.92], [2.06, 1.73, 29.11], [2.42, 8.56, 29.05], [5.2, 5.12, 30.42], [5.28, 12.01, 30.39], [2.22, 5.15, 30.54], [2.28, 11.96, 30.47], [5.35, 8.51, 30.76], [5.21, 1.72, 30.84], [2.14, 8.53, 30.96], [2.24, 1.71, 31.0], [5.38, 11.98, 32.29], [5.07, 5.12, 32.31], [3.71, 13.32, 32.35], [0.72, 6.45, 32.56], [0.55, 8.41, 32.32], [3.93, 1.56, 32.4], [0.76, 3.8, 32.54], [3.76, 10.63, 32.36], [3.87, 8.68, 32.19], [0.55, 1.83, 32.39], [3.69, 3.56, 32.31], [0.73, 10.4, 32.44], [0.81, 13.55, 32.41], [3.71, 6.68, 32.24], [2.45, 5.14, 32.6], [2.02, 11.96, 32.41], [2.31, 8.48, 33.64], [2.3, 1.82, 33.85], [5.1, 8.46, 33.78], [5.24, 1.72, 33.91], [0.69, 9.72, 46.68], [0.19, 11.99, 46.11], [4.34, 10.69, 46.12], [3.87, 8.46, 45.49], [2.28, 10.68, 45.29], [5.94, 9.74, 44.55], [1.78, 8.34, 44.76], [5.32, 12.08, 44.04], [3.77, 9.79, 43.69], [3.17, 12.01, 43.08], [1.39, 10.64, 43.1], [0.82, 8.43, 42.44], [5.29, 10.71, 42.2], [2.94, 9.73, 41.56], [4.73, 8.35, 41.57], [2.31, 12.08, 40.99], [0.8, 9.79, 40.61], [0.17, 12.02, 40.03], [4.37, 10.63, 40.03], [3.81, 8.42, 39.39], [2.3, 10.72, 39.16], [5.93, 9.72, 38.54], [1.75, 8.34, 38.52], [5.32, 12.09, 37.92], [3.79, 9.8, 37.58], [3.17, 12.03, 37.05], [1.35, 10.6, 36.93], [0.84, 8.37, 36.43], [5.26, 10.72, 36.14], [2.9, 9.7, 35.58], [4.86, 8.44, 35.46], [2.32, 11.96, 35.01], [0.69, 5.16, 46.68], [0.19, 7.43, 46.11], [4.34, 6.13, 46.12], [3.87, 3.9, 45.49], [2.28, 6.12, 45.29], [5.94, 5.18, 44.55], [1.78, 3.78, 44.76], [5.32, 7.52, 44.04], [3.77, 5.23, 43.69], [3.17, 7.45, 43.08], [1.39, 6.07, 43.1], [0.82, 3.87, 42.44], [5.29, 6.15, 42.2], [2.94, 5.17, 41.56], [4.73, 3.79, 41.57], [2.31, 7.52, 40.99], [0.8, 5.23, 40.61], [0.18, 7.44, 40.04], [4.38, 6.05, 40.03], [3.8, 3.85, 39.36], [2.31, 6.14, 39.15], [5.93, 5.15, 38.53], [1.73, 3.78, 38.49], [5.32, 7.5, 37.94], [3.78, 5.24, 37.53], [3.18, 7.44, 36.95], [1.35, 6.05, 36.92], [0.8, 3.88, 36.34], [5.26, 6.16, 36.14], [2.88, 5.22, 35.29], [4.75, 3.97, 35.48], [2.19, 7.39, 34.93], [0.69, 0.59, 46.68], [0.19, 2.86, 46.11], [4.34, 1.57, 46.12], [3.87, 13.02, 45.49], [2.28, 1.55, 45.29], [5.94, 0.62, 44.55], [1.78, 12.9, 44.76], [5.32, 2.96, 44.04], [3.77, 0.67, 43.69], [3.17, 2.89, 43.08], [1.39, 1.51, 43.1], [0.82, 12.99, 42.44], [5.29, 1.58, 42.2], [2.94, 0.61, 41.56], [4.73, 12.91, 41.57], [2.31, 2.95, 40.99], [0.8, 0.67, 40.61], [0.17, 2.88, 40.02], [4.36, 1.52, 40.02], [3.8, 13.02, 39.39], [2.29, 1.59, 39.13], [5.91, 0.67, 38.48], [1.72, 12.94, 38.51], [5.31, 2.93, 37.86], [3.8, 0.69, 37.5], [3.16, 2.92, 36.94], [1.33, 1.49, 36.83], [0.8, 12.96, 36.37], [5.24, 1.63, 35.92], [2.92, 0.47, 35.5], [4.77, 12.83, 35.39], [2.26, 3.11, 34.92]], "relaxed_positions_A": [[5.23, 12.0, 7.08], [5.25, 5.16, 7.08], [2.25, 12.0, 7.12], [2.23, 5.16, 7.12], [2.05, 1.74, 8.58], [2.44, 8.58, 8.58], [3.79, 7.15, 8.14], [0.7, 0.31, 8.14], [0.7, 3.18, 8.17], [3.79, 10.02, 8.18], [0.72, 11.84, 8.24], [3.76, 5.0, 8.24], [3.76, 3.04, 8.27], [0.72, 9.89, 8.28], [3.75, 12.17, 8.3], [0.73, 5.33, 8.3], [0.7, 7.28, 8.24], [3.78, 0.44, 8.24], [5.09, 8.58, 8.76], [5.39, 1.74, 8.75], [2.24, 12.02, 9.72], [2.25, 5.17, 9.72], [5.24, 11.98, 9.7], [5.23, 5.14, 9.7], [2.51, 1.6, 10.38], [1.98, 8.46, 10.37], [5.17, 1.68, 10.56], [5.3, 8.52, 10.57], [2.45, 5.07, 11.76], [2.04, 11.92, 11.76], [0.72, 6.39, 11.8], [3.77, 13.23, 11.8], [3.63, 1.47, 11.98], [0.86, 8.32, 11.98], [3.72, 10.56, 11.75], [0.76, 3.72, 11.75], [0.95, 1.76, 11.79], [3.54, 8.6, 11.79], [0.71, 10.39, 11.79], [3.78, 3.54, 11.79], [3.84, 6.62, 11.8], [0.64, 13.47, 11.8], [5.36, 11.9, 11.98], [5.11, 5.06, 11.98], [5.22, 1.72, 13.2], [5.25, 8.56, 13.2], [2.31, 1.71, 13.39], [2.18, 8.55, 13.39], [2.18, 5.14, 13.73], [2.31, 11.98, 13.73], [5.25, 5.13, 13.92], [5.22, 11.97, 13.92], [5.08, 8.56, 15.12], [5.39, 1.72, 15.12], [0.68, 0.17, 15.27], [3.81, 7.01, 15.27], [3.79, 10.09, 15.27], [0.7, 3.25, 15.27], [3.56, 5.0, 15.27], [0.93, 11.84, 15.27], [0.74, 9.93, 15.28], [3.75, 3.09, 15.28], [0.9, 5.28, 15.28], [3.59, 12.12, 15.28], [3.76, 0.36, 15.28], [0.73, 7.2, 15.28], [2.07, 1.71, 15.4], [2.42, 8.55, 15.4], [5.25, 5.13, 16.65], [5.23, 11.97, 16.65], [2.19, 5.13, 16.81], [2.3, 11.98, 16.81], [5.29, 8.55, 17.16], [5.19, 1.71, 17.16], [2.24, 8.56, 17.31], [2.25, 1.71, 17.31], [5.42, 11.97, 18.56], [5.06, 5.13, 18.56], [0.59, 8.4, 18.69], [3.89, 1.56, 18.69], [3.73, 13.33, 18.69], [0.76, 6.49, 18.69], [0.76, 3.75, 18.69], [3.73, 10.6, 18.69], [3.92, 8.68, 18.69], [0.57, 1.84, 18.69], [3.69, 3.6, 18.69], [0.8, 10.44, 18.69], [0.81, 13.52, 18.7], [3.68, 6.67, 18.7], [2.4, 5.13, 18.84], [2.09, 11.97, 18.84], [2.23, 8.56, 20.05], [2.26, 1.72, 20.05], [5.3, 8.55, 20.24], [5.17, 1.71, 20.24], [5.17, 11.98, 20.57], [5.3, 5.14, 20.57], [2.26, 11.97, 20.76], [2.23, 5.13, 20.76], [2.09, 1.72, 21.97], [2.4, 8.56, 21.97], [3.68, 7.01, 22.11], [0.81, 0.17, 22.11], [0.8, 3.25, 22.11], [3.69, 10.09, 22.11], [0.57, 11.84, 22.12], [3.92, 5.0, 22.12], [3.73, 3.09, 22.12], [0.76, 9.93, 22.12], [3.89, 12.12, 22.12], [0.59, 5.28, 22.12], [0.76, 7.2, 22.12], [3.73, 0.36, 22.12], [5.06, 8.55, 22.25], [5.42, 1.71, 22.25], [2.25, 11.97, 23.49], [2.24, 5.13, 23.49], [5.19, 11.98, 23.65], [5.29, 5.13, 23.65], [2.3, 1.71, 24.0], [2.19, 8.55, 24.0], [5.23, 1.71, 24.16], [5.25, 8.56, 24.16], [2.42, 5.13, 25.4], [2.07, 11.97, 25.4], [0.73, 6.49, 25.53], [3.76, 13.33, 25.53], [3.59, 1.56, 25.53], [0.9, 8.4, 25.53], [3.75, 10.6, 25.53], [0.74, 3.75, 25.53], [0.93, 1.84, 25.54], [3.56, 8.68, 25.54], [0.7, 10.44, 25.54], [3.79, 3.6, 25.54], [3.81, 6.67, 25.54], [0.68, 13.52, 25.54], [5.39, 11.97, 25.68], [5.08, 5.13, 25.68], [5.22, 1.72, 26.89], [5.25, 8.56, 26.89], [2.31, 1.71, 27.08], [2.18, 8.55, 27.08], [2.18, 5.14, 27.42], [2.31, 11.98, 27.42], [5.25, 5.13, 27.6], [5.22, 11.97, 27.6], [5.07, 8.55, 28.8], [5.4, 1.72, 28.81], [0.69, 0.17, 28.95], [3.78, 7.0, 28.94], [3.8, 10.11, 28.97], [0.71, 3.24, 28.97], [3.54, 4.99, 28.96], [0.93, 11.85, 28.95], [0.73, 9.94, 28.93], [3.76, 3.07, 28.97], [0.93, 5.27, 28.99], [3.59, 12.12, 28.96], [3.78, 0.36, 29.0], [0.73, 7.18, 28.96], [2.09, 1.71, 29.12], [2.42, 8.55, 29.05], [5.21, 5.09, 30.35], [5.28, 12.01, 30.38], [2.25, 5.15, 30.52], [2.29, 11.93, 30.49], [5.32, 8.54, 30.8], [5.24, 1.75, 30.87], [2.11, 8.57, 30.98], [2.25, 1.72, 31.02], [5.35, 12.02, 32.26], [5.13, 5.12, 32.21], [3.69, 13.37, 32.39], [0.72, 6.46, 32.55], [0.52, 8.45, 32.35], [3.95, 1.62, 32.42], [0.8, 3.84, 32.57], [3.77, 10.63, 32.37], [3.81, 8.71, 32.21], [0.58, 1.86, 32.42], [3.71, 3.63, 32.36], [0.71, 10.44, 32.55], [0.8, 13.56, 32.51], [3.8, 6.65, 32.24], [2.47, 5.18, 32.75], [2.01, 11.99, 32.47], [2.28, 8.41, 33.6], [2.32, 1.85, 33.88], [5.04, 8.44, 33.8], [5.26, 1.76, 33.94], [0.72, 9.72, 46.78], [0.22, 11.99, 46.21], [4.38, 10.7, 46.23], [3.91, 8.46, 45.59], [2.32, 10.68, 45.39], [5.97, 9.74, 44.65], [1.81, 8.34, 44.87], [5.35, 12.09, 44.14], [3.81, 9.8, 43.79], [3.2, 12.02, 43.19], [1.42, 10.64, 43.2], [0.85, 8.44, 42.54], [5.33, 10.71, 42.3], [2.97, 9.74, 41.66], [4.76, 8.35, 41.67], [2.35, 12.08, 41.09], [0.83, 9.8, 40.71], [0.21, 12.02, 40.12], [4.4, 10.65, 40.13], [3.84, 8.41, 39.49], [2.33, 10.73, 39.25], [5.97, 9.74, 38.62], [1.78, 8.35, 38.6], [5.36, 12.1, 38.0], [3.83, 9.82, 37.69], [3.21, 12.03, 37.13], [1.37, 10.62, 37.0], [0.86, 8.4, 36.49], [5.27, 10.74, 36.2], [2.96, 9.68, 35.71], [4.9, 8.45, 35.49], [2.47, 11.92, 35.05], [0.72, 5.16, 46.78], [0.22, 7.43, 46.21], [4.38, 6.13, 46.23], [3.91, 3.9, 45.59], [2.32, 6.12, 45.39], [5.97, 5.18, 44.65], [1.81, 3.78, 44.87], [5.35, 7.53, 44.14], [3.81, 5.23, 43.79], [3.2, 7.45, 43.19], [1.42, 6.08, 43.2], [0.85, 3.87, 42.54], [5.33, 6.15, 42.3], [2.97, 5.17, 41.66], [4.76, 3.79, 41.67], [2.35, 7.52, 41.09], [0.83, 5.24, 40.71], [0.21, 7.45, 40.13], [4.4, 6.06, 40.12], [3.84, 3.85, 39.46], [2.33, 6.15, 39.21], [5.96, 5.16, 38.6], [1.77, 3.79, 38.57], [5.35, 7.51, 38.03], [3.81, 5.24, 37.6], [3.2, 7.44, 37.0], [1.38, 6.06, 36.99], [0.82, 3.89, 36.41], [5.29, 6.2, 36.23], [2.88, 5.24, 35.27], [4.77, 4.02, 35.57], [2.18, 7.46, 34.99], [0.72, 0.6, 46.78], [0.22, 2.87, 46.21], [4.38, 1.57, 46.23], [3.91, 13.02, 45.59], [2.32, 1.56, 45.39], [5.97, 0.62, 44.65], [1.81, 12.91, 44.87], [5.35, 2.96, 44.14], [3.81, 0.67, 43.79], [3.2, 2.89, 43.19], [1.42, 1.52, 43.2], [0.85, 13.0, 42.54], [5.33, 1.59, 42.3], [2.97, 0.61, 41.66], [4.76, 12.91, 41.67], [2.35, 2.96, 41.09], [0.83, 0.67, 40.71], [0.21, 2.89, 40.11], [4.39, 1.53, 40.11], [3.84, 13.02, 39.48], [2.32, 1.6, 39.2], [5.95, 0.67, 38.55], [1.76, 12.95, 38.59], [5.34, 2.93, 37.95], [3.83, 0.71, 37.59], [3.19, 2.93, 36.99], [1.34, 1.48, 36.9], [0.86, 12.93, 36.4], [5.26, 1.68, 35.95], [2.99, 0.48, 35.59], [4.83, 12.86, 35.46], [2.28, 3.11, 34.98]], "largest_force_eV_per_A": 0.063}, "notes_on_the_results": {"warnings": ["Alone, the slab of NbO₂ has states deep in its gap, as a face that isn't fully reconstructed does. Its bare levels, the dipole and the work may therefore be far from a real surface's, and so may the line-up where the crystals hardly bond."]}, "run_times": ["structure search with the learned potential PET-MAD and D3 (288 atoms): 1,127 s on 16 vCPUs (AMD EPYC).", "r²SCAN+rVV10 potentials and edges of a bulk crystal in our DFT code (48 atoms): 22 s on 16 vCPUs (AMD EPYC).", "HSE06 band edges of a bulk crystal in our DFT code (48 atoms): 22 s on 60 vCPUs (AMD EPYC).", "r²SCAN+rVV10 relaxation of a slab in our DFT code, 7 runs (96 to 288 atoms): 411 to 4,441 s each on 16 vCPUs (AMD EPYC, Intel Xeon).", "r²SCAN+rVV10 single point of a slab in our DFT code, 2 runs (288 atoms): 472 to 649 s each on 60 vCPUs (AMD EPYC, Intel Xeon).", "r²SCAN+rVV10 single point of a slab in our DFT code, 3 runs (96 to 192 atoms): 171 to 558 s each on 16 vCPUs (Intel Xeon)."]}